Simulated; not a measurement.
{"formula": "Ba5SbP2", "space_group": "I4/mcm", "property": "a calculation that gave no result", "of": {"calculation": "magnetocrystalline anisotropy", "settings": {"functional": "r2SCAN", "self-consistent": false}}, "method": {"name": "magnetocrystalline anisotropy, for the crystal as relaxed in r²SCAN+rVV10", "program": "dft"}, "caution": "The crystal's structure or ground state is in some doubt; see the notes after the results.", "structure": {"cell": {"a": 8.871, "c": 15.254}, "sites": [["Ba", "4c", 0, 0, 0], ["Ba", "16l", 0.1521, 0.6521, 0.1328], ["Sb", "4a", 0, 0, 0.25], ["P", "8h", 0.3437, 0.8437, 0]], "relaxed_in": "r²SCAN+rVV10", "starting_structure": "a guess, made by putting other elements into another crystal's structure, and relaxing or resizing it with learned potentials"}, "ground_state": {"method": "r²SCAN+rVV10", "program": "dft", "energy_above_hull_meV_per_atom": 0, "magnetic_order": "ferromagnetic", "kind_of_order_is_decided_in_this_method": false}, "notes_on_the_results": {"notes": ["The anisotropy is not settled, since the spins' response to spin–orbit coupling could not be solved.", "The remaining notes are on the crystal's structure and ground state.", "The magnetic order is undecided, since a rougher run with opposed spins, which are slight within the atomic spheres, ended near or below parallel spins and wasn't followed up. DFT often gives a metal weak moments that the real one lacks, so this one's may not be real.", "The ground state's bands, in r²SCAN+rVV10, touch or overlap only slightly, and that functional can close a real gap."]}, "run_times": {"this_calculation": ["r²SCAN single point with force-theorem magnetic anisotropy, stopped by an error (16 atoms, 75 k-points, spin-polarised): 73 s on 16 vCPUs (AMD EPYC)."]}}